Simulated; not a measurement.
{"reaction": "TaBr4I + HI → TaBr3I2 + HBr", "what": "Protolysis in the gas: the I of HI takes the place of Br on Ta, and that leaves with its H.", "about": "One reaction of two uncharged molecules in the gas. The first is a precursor for atomic layer or chemical vapour deposition, a fragment of one or the product of its earlier exchanges, and the other a co-reactant, etchant, by-product or radical that it may meet. Such reactions run where doses overlap, and are only analogues of those on a surface. The reaction was listed by rule, so the same pair may react faster in another way, and its molecules may never have been made. Each is taken as a monomer, though some, such as BH3 and many of Al's, dimerise. Formulas show which atoms are joined, and no multiple bonds.", "method": {"program": "PySCF 2.15.1, in Gaussian basis sets with density fitting. Elements beyond Kr have scalar-relativistic core potentials, and lighter ones no relativity.", "search": "The learned potential OrbMol-v2 searched each molecule's shapes, conformers and spins. It sought the path from random guesses with the bonds half made, and by drawing the free molecules together, and followed each saddle down on both sides. Isomers of one complex are taken to interconvert freely.", "structures": "The lowest few forms of each molecule and the lowest path's saddles were relaxed in ωB97X-D3(BJ), in def2-TZVP with def2-SVP on C and H. So were that path's intermediates, and the reactants' complex and the deepest one where the potential binds them by over 34 kJ/mol, in one whole spin. That functional also gave the harmonic vibrations (by finite differences), the dipoles, the Mayer bond orders and the Hirshfeld charges, whose free atoms are spherical, spin-restricted Hartree–Fock ones.", "energies": "Single points on those structures in def2-TZVPD, with no counterpoise correction. ωB97M-V is the main method, and each molecule has the spin that is lowest in it. Open shells are unrestricted, and so is a singlet saddle, pair's complex or molecule with a partly filled d shell, where ωB97X-D3(BJ) finds that lower. Those states were tested for stability only in that functional, from which the others start. The d⁰ molecules of Cr, Ru and Os were tested too, unless a doubt says otherwise, but are taken as open shells only where all four functionals prefer that by 8 kJ/mol or more, since exact exchange favours it. Other singlet molecules are restricted and untested. r²SCAN has no exact exchange, and usually puts barriers too low. Spin–orbit coupling is left out, but for the levels of free O, OH and halogen atoms, which are from separate first-order PBE0 runs in our DFT code.", "CCSD(T)": "On restricted Hartree–Fock orbitals with a frozen core, in def2-TZVPP, plus MP2's change on going to def2-QZVPP. It isn't extrapolated to a complete basis. Transition metals' outer s and p shells, and the d shells of Ga to Br and In to I, are correlated in these valence bases with no counterpoise correction, which overbinds their saddles and complexes (by up to 26 kJ/mol, or 39%, in a few tests in MP2).", "thermal_terms": "Ideal gases at 1 bar, of rigid rotors with unscaled harmonic vibrations, each in one conformer. The entropy of modes under about 100 cm⁻¹ is damped by Grimme's formula. All the methods share these terms.", "rates": "Transition-state theory from the free reactants over each saddle, with Eckart's tunnelling. That is in series with their meeting, as hard spheres 5 Å across, and with the products' parting, by detailed balance with such a meeting (or for a single product, with its falling apart at kT/h). They're forward rates, in the limit of high pressure, with any complex in a steady state. An error of 10 kJ/mol changes one eightfold at 300 °C. The shared entropies' error can be tenfold too, and isn't in the spread."}, "known_errors": ["Against measurements on small molecules, ωB97M-V missed three of our five marks. Its reaction enthalpies are off by 7 kJ/mol on average (8%) in 27 cases with no transition metal, which passed, and by 20 (24%) in 14 with one, which missed. Its 16 rates of abstraction are off threefold on average, which passed. Its 12 other rates are off twentyfold, and their changes between like cases by 106%, which missed. The worst are its only two of transition metals: Ti(NMe2)4 with NH3 is ten million times too slow, for no known reason, and Fe(CO)4 with H2, which changes spin, 20,000 times too fast. Its 20 activation energies are off by 7 kJ/mol (42%), which missed. In that order CCSD(T), which lacks that Ti case, is off by 6%, 16%, elevenfold, eightfold and 21%. Four more cases have no calculated rate. Nearly all the rates are of silanes and germanes, and none is of Mo, W, Ru, Rh or Ir, nor of an exchange between centres, a silylation, an addition to an oxo or a transfer of O.", "In 47 random cases with a rate, most of them small, a separate search from other random starts gave one over ten times higher in 1 (2%), by 300,000 times, and over ten times lower in 2.", "DFT refines only the potential's lowest saddle for a stage, unless that fails. "], "molecules": {"TaBr4I": {"spin": "singlet", "reacting_bonds": ["Ta–Br 2.46 Å, order 1.15"], "charges_e": ["Ta +0.45"], "dipole_D": 0.4, "symmetry_number": 2}, "HI": {"spin": "singlet", "reacting_bonds": ["H–I 1.61 Å, order 0.99"], "dipole_D": 0.51, "symmetry_number": 1}, "TaBr3I2": {"spin": "singlet", "reacting_bonds": ["Ta–I 2.60 Å, order 1.28"], "charges_e": ["Ta +0.42"], "dipole_D": 0.43, "symmetry_number": 2}, "HBr": {"spin": "singlet", "reacting_bonds": ["H–Br 1.42 Å, order 0.99"], "dipole_D": 0.95, "symmetry_number": 1}}, "reaction_enthalpy_at_298_K_kJ_mol": {"ωB97M-V": 13.2, "PW6B95-D3(BJ)": 8.6, "PBE0-D3(BJ)": 8.8, "r²SCAN-D4": 12.7, "CCSD(T)": 7.3, "range": "5.9 kJ/mol, 58% of their mean size", "signs": "agree"}, "of_which_zero_point_kJ_mol": 1.3, "reaction_entropy_at_298_K_J_mol_K": -2.0, "ωB97M-V_reaction_free_energy_at_1_bar_kJ_mol": {"100 °C": 14.0, "200 °C": 14.4, "300 °C": 14.7, "400 °C": 15.1}, "paths": [{"whole_spin": "singlet", "tries": 192, "path": "The lowest found. A lower one may exist.", "stages": [{"saddle_between": "the reactants' complex and the products' complex, by descents in DFT", "imaginary_mode_cm-1": "512i", "enthalpy_over_the_free_reactants_at_298_K_kJ_mol": {"ωB97M-V": 27.4, "PW6B95-D3(BJ)": 12.2, "PBE0-D3(BJ)": 7.4, "r²SCAN-D4": 13.0, "CCSD(T)": 13.3, "range": "20.0 kJ/mol, 136% of their mean size", "signs": "agree"}, "of_which_zero_point_kJ_mol": -3.5, "entropy_at_298_K_J_mol_K": -155.8, "parting": ["Ta–Br 2.70 Å, order 0.66", "H–I 1.84 Å, order 0.51"], "forming": ["Ta–I 2.90 Å, order 0.66", "H–Br 1.73 Å, order 0.39"], "charge_on_the_first_reactants_atoms_e": -0.04, "structure_Å": "Ta 0.00 0.00 0.00; Br -1.43 -1.97 0.29; Br -2.32 1.37 -0.07; Br 1.05 2.21 0.09; Br 2.01 -1.16 0.63; I 0.03 -0.14 -2.59; I -0.62 0.50 2.79; H -1.84 1.16 1.58"}]}], "rates": {"°C": [100, 200, 300, 400], "log10_rate_constant_cm3_per_molecule_and_s": {"ωB97M-V": [-18.4, -17.4, -16.8, -16.3], "PW6B95-D3(BJ)": [-16.2, -15.7, -15.4, -15.1], "PBE0-D3(BJ)": [-15.6, -15.2, -15.0, -14.8], "r²SCAN-D4": [-16.3, -15.8, -15.5, -15.2], "CCSD(T)": [-16.4, -15.9, -15.5, -15.2], "range": [2.8, 2.2, 1.8, 1.5]}, "ωB97M-V_log10_chance_per_collision": [-8.7, -7.8, -7.2, -6.8], "ωB97M-V_limited_at_300_°C_by": "a saddle", "ωB97M-V_tunnelling_factor_at_the_highest_saddle": [1.2, 1.1, 1.1, 1.1]}, "run_times": ["search over shapes, conformers and spins, with the learned potential OrbMol-v2, 4 runs (2 to 6 atoms): 7 to 25 s each on 4 vCPUs (AMD EPYC, Intel Xeon).", "ωB97X-D3(BJ) relaxations and vibrations, and single points in four functionals, in PySCF, 2 runs (6 atoms): 791 to 4,658 s each on 8 vCPUs (AMD EPYC).", "ωB97X-D3(BJ) relaxations and vibrations, and single points in four functionals, in PySCF, 2 runs (2 atoms): 10 to 11 s each on 4 vCPUs (AMD EPYC).", "search for a reaction's path, with the learned potential OrbMol-v2, 2 runs (8 atoms): 153 to 215 s each on 16 vCPUs (AMD EPYC).", "ωB97X-D3(BJ) saddle search and vibrations, and single points in four functionals, in PySCF (8 atoms): 5,668 s on 16 vCPUs (Intel Xeon).", "CCSD(T) in a triple-zeta basis, and MP2 in that and a quadruple-zeta one, in PySCF, 3 runs (6 to 8 atoms): 1,489 to 5,707 s each on 32 vCPUs (AMD EPYC).", "CCSD(T) in a triple-zeta basis, and MP2 in that and a quadruple-zeta one, in PySCF, 2 runs (2 atoms): 5 to 6 s each on 4 vCPUs (AMD EPYC)."]}